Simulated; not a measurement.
{"material": "P6₃/mmc MoTe₂(0001) on R3m CsGeI₃(11-20)", "family": "junctions of semiconductors and insulators", "design": {"substrate": "CsGeI3", "film": "MoTe2", "fit": 1}, "method": "One abrupt interface between two stoichiometric slabs in vacuum, at 0 K, with the film strained to the substrate. Indices are on the axes of each space group's standard setting. Each crystal was relaxed beforehand in r²SCAN+rVV10 in VASP. The learned potential PET-MAD ranked its faces and endings, and with D3 chose the arrangement, and but for magnetic metals and some other magnets set the film's thinning and inner displacements and each slab's far face, which DFT holds as they are. r²SCAN+rVV10 in our DFT code (PAW, 480 eV, dipole correction) relaxed up to 6 Å on each side of the interface, and the same atoms of each slab alone, for up to three pairs of endings. The values are those of the pair with the highest work of separation less the cost of its two cuts, which is the potential's less what the bare slabs gain in DFT. Band edges are those of the unstrained bulk crystals in HSE06, plus any spin–orbit shift from r²SCAN in VASP, lined up by the atoms' potentials in each slab's middle, and followed to the interface along any field there.", "check_against_measurements": {"summary": "The valence offsets were compared with published measurements on 103 pairs, whatever face was measured, and the conduction offsets on 40, many of them derived from measured gaps. They were 0.91 and 0.93 eV off (root mean square). Half of the valence offsets were within 0.38 eV, but 19 missed by over 1 eV, and the worst by 3.9 eV. Sorted afterwards, those with a face that is said to be made neutral by a partly filled plane, or with a warning of a field, did no better than predicting no change, and those with a gap of over 6 eV were about 1.2 eV off. The work and the dipole are unchecked. About a fifth of the library was added after this comparison: most of its magnets, ordered alloys and semimetals, every crystal of over 24 atoms, and those with Pr, Nd or a noble gas.", "properties": {"valence offset": {"bar": "missed, with a mean error in a change of 0.92 eV, against a bar of 0.35 and 1.76 for predicting no change", "least_change_taken_as_resolved": "0.95 eV"}, "conduction offset": {"bar": "missed, with a mean error in a change of 0.70 eV, against a bar of 0.35 and 1.42 for predicting no change", "least_change_taken_as_resolved": "0.95 eV"}}}, "warnings": ["Nothing tests how far the two crystals would react in time, or whether this interface could be grown. Other faces, endings or oxygen contents can give very different values."], "caution": "Some of these results are doubtful; see the notes after them.", "substrate": {"formula": "CsGeI3", "space_group": "R3m", "lattice_lengths_A": [8.339, 8.339, 10.515], "face": "(11-20)", "cells_in_the_ending": 1, "outer_planes_before_relaxing": "I, CsGeI at 2.1 Å (the cut goes through a plane of I₂, and leaves it partly filled, with I)", "on_the_relaxed_bare_face": "each element's outermost atom lies at a depth of 0.0 Å for I, 1.6 Å for Ge and 2.1 Å for Cs", "hse06_gap_eV": 1.07, "r2scan_rvv10_gap_without_spin_orbit_coupling_eV": 0.84, "spin_orbit_coupling_included": true, "bare_ionisation_energy_eV": 5.19, "bare_electron_affinity_eV": 4.12}, "film": {"formula": "MoTe2", "space_group": "P6_3/mmc", "lattice_lengths_A": [3.546, 3.546, 14.239], "face": "(0001)", "cells_in_the_ending": 1, "outer_planes_before_relaxing": "Te, Mo at 1.8 Å", "on_the_relaxed_bare_face": "each element's outermost atom lies at a depth of 0.0 Å for Te and 1.8 Å for Mo", "note": "The lattice lengths are the unstrained crystal's, and the bare levels the strained film's.", "hse06_gap_eV": 1.21, "r2scan_rvv10_gap_without_spin_orbit_coupling_eV": 0.9, "spin_orbit_coupling_included": true, "bare_ionisation_energy_eV": 4.99, "bare_electron_affinity_eV": 3.78}, "fit": "10 cells of MoTe₂(0001) on 2 of CsGeI₃(11-20), with [1-100] along [1-10-1], in 101.3 Å² and 180 atoms; the film is strained by −2.1% and −5.0% in the plane and +3.0% along its normal", "values": {"valence_offset_eV": 0.27, "conduction_offset_eV": 0.41, "work_of_separation_J_per_m2": 0.15, "shortest_distance_across_A": 3.75, "interface_dipole_eV": 0.07, "alignment": "staggered (type II), with the lower conduction edge in CsGeI₃ and the higher valence edge in MoTe₂"}, "standard_errors": {}, "definitions": {"valence_offset_eV": "The film's valence edge less the substrate's.", "conduction_offset_eV": "The film's conduction edge less the substrate's.", "work_of_separation_J_per_m2": "The energy to part the interface into two relaxed slabs, with the film still strained.", "shortest_distance_across_A": "The shortest distance between an atom of the substrate and one of the film.", "interface_dipole_eV": "How far joining raises the film's levels against the substrate's, from where a common vacuum level puts them."}, "search": ["the learned potential PET-MAD, with D3's dispersion, relaxed 32 placings, and has a work of separation of 0.16 J/m² for this one", "CsGeI₃ ends, before relaxing and in one cell of its face, in I, CsGeI at 2.1 Å (the cut goes through a plane of I₂, and leaves it partly filled, with I)", "MoTe₂ ends, before relaxing and in one cell of its face, in Te, Mo at 1.8 Å"], "other_endings": [], "bonding": "shortest distance across 3.75 Å (Te–I, the film's atom first); contacts within 1.17 times their covalent radii and 0.7 Å of both atoms' shortest: none", "structure": {"cell_A": [[5.955, 0.0, 0.0], [0.466, 17.002, 0.0], [0.0, 0.0, 67.2]], "symbols": "I Cs Ge I I I Cs Ge I I I Cs Ge I I I Cs Ge I I I Cs Ge I I I Cs Ge I I I Cs Ge I I I Cs Ge I I I Cs Ge I I I Cs Ge I I I Cs Ge I I I Cs Ge I I Te Mo Te Te Mo Te Te Mo Te Te Mo Te Te Mo Te Te Mo Te Te Mo Te Te Mo Te Te Mo Te Te Mo Te Te Mo Te Te Mo Te Te Mo Te Te Mo Te Te Mo Te Te Mo Te Te Mo Te Te Mo Te Te Mo Te Te Mo Te Te Mo Te Te Mo Te Te Mo Te Te Mo Te Te Mo Te Te Mo Te Te Mo Te Te Mo Te Te Mo Te Te Mo Te Te Mo Te Te Mo Te Te Mo Te Te Mo Te Te Mo Te Te Mo Te Te Mo Te Te Mo Te Te Mo Te Te Mo Te", "substrate_atoms": 60, "positions_from_the_learned_potential_A": [[3.17, 2.8, 7.06], [0.16, 4.22, 9.21], [3.18, 0.59, 8.65], [6.13, 8.53, 8.73], [3.04, 1.97, 11.03], [3.15, 6.31, 10.96], [6.19, 8.5, 13.07], [3.28, 4.5, 13.07], [6.02, 4.21, 13.07], [3.13, 6.32, 15.13], [3.01, 2.07, 15.17], [6.07, 4.25, 17.24], [3.16, 0.25, 17.24], [6.14, 8.47, 17.24], [3.01, 2.07, 19.3], [3.13, 6.32, 19.34], [6.19, 8.5, 21.41], [3.28, 4.5, 21.41], [6.02, 4.21, 21.41], [3.13, 6.32, 23.47], [3.01, 2.07, 23.51], [6.07, 4.25, 25.58], [3.16, 0.25, 25.58], [6.14, 8.47, 25.58], [3.01, 2.02, 27.76], [3.15, 6.1, 27.55], [0.35, 8.58, 29.36], [3.31, 4.9, 30.01], [6.01, 4.34, 30.06], [3.37, 7.31, 31.3], [3.41, 11.3, 7.06], [0.4, 12.72, 9.21], [3.42, 9.1, 8.65], [5.9, 0.03, 8.73], [3.27, 10.47, 11.03], [3.38, 14.81, 10.96], [6.42, 17.0, 13.07], [3.51, 13.0, 13.07], [6.25, 12.72, 13.07], [3.36, 14.82, 15.13], [3.24, 10.57, 15.17], [6.3, 12.75, 17.24], [3.39, 8.75, 17.24], [6.37, 16.97, 17.24], [3.24, 10.57, 19.3], [3.36, 14.82, 19.34], [6.42, 17.0, 21.41], [3.51, 13.0, 21.41], [6.25, 12.72, 21.41], [3.36, 14.82, 23.47], [3.24, 10.57, 23.51], [6.3, 12.75, 25.58], [3.39, 8.75, 25.58], [6.37, 16.97, 25.58], [3.29, 10.54, 27.75], [3.38, 14.61, 27.54], [0.47, 17.0, 29.36], [3.51, 13.33, 29.96], [6.24, 12.85, 30.05], [3.42, 15.67, 31.34], [4.28, 16.98, 60.14], [5.23, 15.27, 58.31], [4.28, 16.98, 56.47], [5.23, 15.26, 52.91], [4.28, 16.98, 51.07], [5.23, 15.26, 49.23], [4.28, 16.98, 45.58], [5.23, 15.27, 43.74], [4.28, 16.98, 41.9], [5.22, 15.25, 38.35], [4.28, 16.97, 36.52], [5.24, 15.25, 34.69], [3.91, 3.38, 60.14], [4.86, 1.66, 58.31], [3.91, 3.38, 56.47], [4.86, 1.66, 52.91], [3.91, 3.38, 51.07], [4.85, 1.66, 49.23], [3.91, 3.38, 45.58], [4.86, 1.66, 43.74], [3.91, 3.38, 41.9], [4.85, 1.65, 38.37], [3.9, 3.36, 36.52], [4.85, 1.65, 34.67], [0.89, 1.68, 60.14], [2.3, 16.97, 58.31], [0.88, 1.68, 56.47], [2.3, 16.96, 52.91], [0.88, 1.68, 51.07], [2.3, 16.96, 49.23], [0.88, 1.68, 45.58], [2.3, 16.97, 43.74], [0.88, 1.68, 41.9], [2.29, 16.95, 38.36], [0.87, 1.67, 36.52], [2.29, 16.96, 34.69], [4.0, 6.78, 60.14], [4.95, 5.07, 58.31], [4.0, 6.78, 56.47], [4.95, 5.06, 52.91], [4.0, 6.78, 51.07], [4.95, 5.06, 49.23], [4.0, 6.78, 45.58], [4.95, 5.07, 43.74], [4.0, 6.78, 41.9], [4.93, 5.05, 38.37], [3.99, 6.76, 36.52], [4.94, 5.04, 34.67], [0.98, 5.08, 60.14], [1.93, 3.37, 58.31], [0.98, 5.08, 56.47], [1.93, 3.36, 52.91], [0.97, 5.08, 51.07], [1.92, 3.36, 49.23], [0.98, 5.08, 45.58], [1.93, 3.37, 43.74], [0.98, 5.08, 41.9], [1.92, 3.35, 38.37], [0.95, 5.05, 36.53], [1.91, 3.35, 34.68], [4.1, 10.18, 60.14], [5.04, 8.47, 58.31], [4.1, 10.18, 56.47], [5.04, 8.46, 52.91], [4.09, 10.18, 51.07], [5.04, 8.46, 49.23], [4.09, 10.18, 45.58], [5.04, 8.47, 43.74], [4.1, 10.18, 41.9], [5.03, 8.45, 38.36], [4.09, 10.16, 36.51], [5.04, 8.45, 34.67], [1.07, 8.48, 60.14], [2.02, 6.77, 58.31], [1.07, 8.48, 56.47], [2.02, 6.76, 52.91], [1.07, 8.48, 51.07], [2.02, 6.76, 49.23], [1.07, 8.48, 45.58], [2.02, 6.77, 43.74], [1.07, 8.48, 41.9], [2.0, 6.75, 38.35], [1.05, 8.47, 36.53], [1.99, 6.74, 34.71], [4.19, 13.58, 60.14], [5.14, 11.87, 58.31], [4.19, 13.58, 56.47], [5.14, 11.86, 52.91], [4.19, 13.58, 51.07], [5.13, 11.86, 49.23], [4.19, 13.58, 45.58], [5.14, 11.87, 43.74], [4.19, 13.58, 41.9], [5.13, 11.85, 38.35], [4.18, 13.56, 36.51], [5.13, 11.85, 34.66], [1.16, 11.88, 60.14], [2.11, 10.17, 58.31], [1.16, 11.88, 56.47], [2.11, 10.16, 52.91], [1.16, 11.88, 51.07], [2.11, 10.16, 49.23], [1.16, 11.88, 45.58], [2.11, 10.17, 43.74], [1.16, 11.88, 41.9], [2.11, 10.15, 38.36], [1.15, 11.86, 36.51], [2.1, 10.14, 34.67], [1.26, 15.28, 60.14], [2.21, 13.57, 58.31], [1.26, 15.28, 56.47], [2.2, 13.56, 52.91], [1.25, 15.28, 51.07], [2.2, 13.56, 49.23], [1.26, 15.28, 45.58], [2.21, 13.57, 43.74], [1.26, 15.28, 41.9], [2.2, 13.54, 38.35], [1.25, 15.26, 36.52], [2.2, 13.55, 34.67]], "relaxed_positions_A": [[3.17, 2.8, 7.06], [0.16, 4.22, 9.21], [3.18, 0.59, 8.65], [6.13, 8.53, 8.73], [3.04, 1.97, 11.03], [3.15, 6.31, 10.96], [6.19, 8.5, 13.07], [3.28, 4.5, 13.07], [6.02, 4.21, 13.07], [3.13, 6.32, 15.13], [3.01, 2.07, 15.17], [6.07, 4.25, 17.24], [3.16, 0.25, 17.24], [6.14, 8.47, 17.24], [3.01, 2.07, 19.3], [3.13, 6.32, 19.34], [6.19, 8.5, 21.41], [3.28, 4.5, 21.41], [6.02, 4.21, 21.41], [3.13, 6.32, 23.47], [3.01, 2.07, 23.51], [6.07, 4.25, 25.58], [3.16, 0.25, 25.58], [6.14, 8.47, 25.58], [3.02, 2.03, 27.69], [3.14, 6.11, 27.51], [0.38, 8.6, 29.39], [3.32, 4.9, 29.97], [6.05, 4.38, 29.99], [3.4, 7.26, 31.28], [3.41, 11.3, 7.06], [0.4, 12.72, 9.21], [3.42, 9.1, 8.65], [5.9, 0.03, 8.73], [3.27, 10.47, 11.03], [3.38, 14.81, 10.96], [6.42, 17.0, 13.07], [3.51, 13.0, 13.07], [6.25, 12.72, 13.07], [3.36, 14.82, 15.13], [3.24, 10.57, 15.17], [6.3, 12.75, 17.24], [3.39, 8.75, 17.24], [6.37, 16.97, 17.24], [3.24, 10.57, 19.3], [3.36, 14.82, 19.34], [6.42, 17.0, 21.41], [3.51, 13.0, 21.41], [6.25, 12.72, 21.41], [3.36, 14.82, 23.47], [3.24, 10.57, 23.51], [6.3, 12.75, 25.58], [3.39, 8.75, 25.58], [6.37, 16.97, 25.58], [3.3, 10.55, 27.67], [3.36, 14.61, 27.5], [0.47, 17.03, 29.4], [3.49, 13.34, 29.92], [6.25, 12.87, 29.98], [3.42, 15.64, 31.31], [4.25, 16.97, 60.16], [5.2, 15.26, 58.32], [4.25, 16.97, 56.48], [5.2, 15.25, 52.93], [4.25, 16.97, 51.09], [5.2, 15.26, 49.24], [4.25, 16.97, 45.6], [5.2, 15.26, 43.75], [4.25, 16.97, 41.91], [5.22, 15.25, 38.37], [4.27, 16.97, 36.53], [5.24, 15.25, 34.7], [3.88, 3.37, 60.16], [4.83, 1.66, 58.32], [3.88, 3.37, 56.48], [4.83, 1.65, 52.93], [3.88, 3.37, 51.09], [4.83, 1.65, 49.24], [3.88, 3.37, 45.6], [4.83, 1.66, 43.75], [3.88, 3.37, 41.91], [4.84, 1.65, 38.37], [3.89, 3.37, 36.53], [4.84, 1.65, 34.69], [0.86, 1.67, 60.16], [2.27, 16.96, 58.32], [0.86, 1.67, 56.48], [2.27, 16.95, 52.93], [0.85, 1.67, 51.09], [2.27, 16.96, 49.24], [0.86, 1.67, 45.6], [2.27, 16.96, 43.75], [0.86, 1.67, 41.91], [2.29, 16.95, 38.38], [0.87, 1.67, 36.54], [2.28, 16.96, 34.7], [3.97, 6.77, 60.16], [4.92, 5.06, 58.32], [3.97, 6.77, 56.48], [4.92, 5.05, 52.93], [3.97, 6.77, 51.09], [4.92, 5.05, 49.24], [3.97, 6.77, 45.6], [4.92, 5.06, 43.75], [3.97, 6.77, 41.91], [4.92, 5.05, 38.38], [3.98, 6.76, 36.53], [4.93, 5.05, 34.68], [0.95, 5.07, 60.16], [1.9, 3.36, 58.32], [0.95, 5.07, 56.48], [1.9, 3.35, 52.93], [0.95, 5.07, 51.09], [1.9, 3.35, 49.24], [0.95, 5.07, 45.6], [1.9, 3.36, 43.75], [0.95, 5.07, 41.91], [1.91, 3.35, 38.38], [0.95, 5.05, 36.54], [1.91, 3.35, 34.69], [4.07, 10.17, 60.16], [5.02, 8.46, 58.32], [4.07, 10.17, 56.48], [5.01, 8.45, 52.93], [4.06, 10.17, 51.09], [5.01, 8.45, 49.24], [4.07, 10.17, 45.6], [5.02, 8.46, 43.75], [4.07, 10.17, 41.91], [5.02, 8.45, 38.37], [4.08, 10.16, 36.53], [5.04, 8.45, 34.69], [1.04, 8.47, 60.16], [1.99, 6.76, 58.32], [1.04, 8.47, 56.48], [1.99, 6.75, 52.93], [1.04, 8.47, 51.09], [1.99, 6.75, 49.24], [1.04, 8.47, 45.6], [1.99, 6.76, 43.75], [1.04, 8.47, 41.91], [2.0, 6.75, 38.38], [1.05, 8.47, 36.54], [1.98, 6.74, 34.72], [4.16, 13.57, 60.16], [5.11, 11.86, 58.32], [4.16, 13.57, 56.48], [5.11, 11.85, 52.93], [4.16, 13.57, 51.09], [5.11, 11.85, 49.24], [4.16, 13.57, 45.6], [5.11, 11.86, 43.75], [4.16, 13.57, 41.91], [5.13, 11.85, 38.36], [4.17, 13.56, 36.52], [5.12, 11.85, 34.68], [1.14, 11.87, 60.16], [2.08, 10.16, 58.32], [1.14, 11.87, 56.48], [2.08, 10.15, 52.93], [1.13, 11.87, 51.09], [2.08, 10.15, 49.24], [1.14, 11.87, 45.6], [2.08, 10.16, 43.75], [1.14, 11.87, 41.91], [2.1, 10.16, 38.37], [1.15, 11.86, 36.52], [2.1, 10.14, 34.68], [1.23, 15.27, 60.16], [2.18, 13.56, 58.32], [1.23, 15.27, 56.48], [2.18, 13.55, 52.93], [1.23, 15.27, 51.09], [2.18, 13.56, 49.24], [1.23, 15.27, 45.6], [2.18, 13.56, 43.75], [1.23, 15.27, 41.91], [2.2, 13.55, 38.37], [1.26, 15.26, 36.54], [2.2, 13.55, 34.68]], "largest_force_eV_per_A": 0.06}, "notes_on_the_results": {"warnings": ["CsGeI₃'s bare levels, and so the dipole, are those of its partly filled plane, and may be far from a real surface's. So may the line-up, where the crystals hardly bond."]}, "run_times": ["structure search with the learned potential PET-MAD and D3 (180 atoms): 181 s on 16 vCPUs (AMD EPYC).", "r²SCAN+rVV10 potentials and edges of a bulk crystal in our DFT code, 2 runs (5 to 6 atoms): 4 to 18 s each on 16 vCPUs (AMD EPYC).", "HSE06 band edges of a bulk crystal in our DFT code, 2 runs (5 to 6 atoms): 12 to 31 s each on 16 vCPUs (AMD EPYC, Intel Xeon).", "r²SCAN+rVV10 relaxation of a slab in our DFT code, 3 runs (60 to 180 atoms): 212 to 1,689 s each on 16 vCPUs (Intel Xeon).", "r²SCAN+rVV10 single point of a slab in our DFT code, 3 runs (60 to 180 atoms): 37 to 590 s each on 16 vCPUs (AMD EPYC, Intel Xeon)."]}